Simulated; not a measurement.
{"property": "local vibrational modes of a defect", "host": "4H-SiC", "formula": "SiC", "defect": "Cl on a site of C paired with an interstitial O", "symbol": "Cl_C–O_i", "charge": "0", "space_group_of_the_host": "P6_3mc", "series": ["Local modes of an interstitial O paired with another defect, in 4H-SiC", "Local modes of Cl_C–O_i in 4H-SiC, by charge", "Local modes of Cl_C–O_i(0) across hosts"], "method": "Every value is calculated by DFT, and not measured, in the plane-wave PAW program VASP 6.6.1, and is in the meta-GGA r²SCAN unless it's under another method's name. The cell has 96 sites, on the lattice of r²SCAN in our DFT code, with one mean-value k-point, a cutoff of 500 eV and the PAW files C_GW_new, Cl_GW, O_GW_new and Si. Each run began with a rough one in PBEsol. The form and spin that it starts from were the lowest at this charge in HSE06, in a search of many sites, shapes and spins in our DFT code, on an earlier build, in which this charge is stable for some Fermi levels. That leaves out states whose carrier spreads into the host's bands. Such a search misses a lower form in about 4% of cases. r²SCAN relaxed that start, and moved the light atom (O#1) by ±0.02 Å along three axes. The other force constants began as the perfect supercell's in r²SCAN, with guessed springs for new bonds. Those that a local mode needs were then calculated, by further moves along it, until at least 95% of it lay along calculated moves. That analysis is by our own code. To compare methods, the screened hybrid HSE06 and the GGAs PBEsol and RPBE were each set to relax the defect in that cell, and to move it there along the highest of those modes, up to three (only the highest of a degenerate set), allowing for a small change in their shape. All keep that one lattice. Each method's own would change its values. There is no dispersion term, spin–orbit coupling, temperature or zero-point expansion of the lattice.", "lab_check": "For modes of heavier atoms, r²SCAN passed a check against 45 measured lines in semiconductors, with none in an oxide. It found no mode for one. Its harmonic values of the rest were 2.0% off on average and 9% at worst, and its changes between defects in one host were 8% off, with the right sign in 269 of the 270 that were over 3%. HSE06 was about 2% off, and PBEsol and RPBE 3 to 4% too low. Over both H and heavier atoms, 45 isotope shifts were 4.6% off. Most of the measured lines were read in abstracts, reviews and tables, and no mode in a gap of the host's bands was among them.", "known_error": "In 95 defects in oxides, nitrides and other crystals with wide gaps, a cell of about twice this size changed local modes by 0.5% on average and 2.6% at most, but for one that relaxed otherwise. A 2×2×2 k-mesh changed those of about 120 defects by 0.2% on average and 3% at most. Harder PAW files at 950 eV changed 115 defects' modes by 0.5% on average and 7% at most. Moving every atom changed three defects' by at most 0.2%. A mode near a band's edge can count as local in one cell and not in another, and one can be missed if it's weakly localised, above all in a gap, or if it lies mostly on a displaced neighbour. Under 1,000 cm⁻¹ HSE06's values, which come from its forces, are now and then rough. ", "definitions": "A local mode here lies outside the perfect crystal's phonon bands (over 1% above their top, or in a gap and 2.5% clear of them), and has at least 30% of its kinetic energy on the light atoms and their neighbours. The defect's other atoms may have modes of their own, which are given apart, and only where they were calculated and lie over 2% above the bands. The point group is that of the atoms within about 3 Å of the defect, to 0.05 Å. Modes that it makes degenerate are given as one, at their mean, since the cell's shape and its k-points can split them, and can lower the point group too. Wavenumbers are harmonic unless they're called anharmonic, and are for each element's commonest isotope. Whether a mode shows in infrared absorption or Raman scattering isn't calculated. A light atom's force constants and own wavenumbers are with every other atom held, along its three principal axes, and aren't lines of a spectrum. Its quartiles are those of the wavenumbers among which its kinetic energy along that axis is shared once all atoms move. Inside the host's bands these are rough, since they rest mostly on the perfect crystal's force constants, and are no sharp lines. A small v is a vacancy.", "structure_in_r²SCAN": {"shape": "One Cl lies 0.59 Å from a 4-fold site of C, with 4 Si at 2.10 to 2.55 Å and 1 O at 2.29 Å. One O lies between the sites, with 3 Si at 1.69 to 1.93 Å. Those two atoms are 2.29 Å apart.", "point_group": "Cs", "atoms_Å": {"O#1": "0.000 0.000 0.000", "Si#2": "-0.493 1.618 -0.028", "Si#3": "1.156 -1.237 -0.032", "Si#4": "-1.667 -0.961 -0.163", "Si#5": "3.416 1.967 0.028", "Cl#6": "1.763 1.010 -1.047", "C#7": "-0.275 -2.127 -0.820", "C#8": "-1.977 0.824 -0.819"}, "largest_force_left_eV/Å": 0.008}, "electrons_in_r²SCAN": {"net_spin_μB": 1, "moments_in_the_atoms'_spheres_μB": {"Si#5": 0.14}, "least_gap_within_one_spin_at_the_k_point_eV": 0.94, "energies_of_other_net_spins_above_it_unrelaxed_eV": {"3 μB": 2.99}}, "top_of_the_host's_phonon_bands_in_r²SCAN": "956 cm⁻¹, from the force constants of a perfect cell of 160 sites. Those lack the long-range field of the longest longitudinal optical waves, which may lie higher, or in a gap. Without that field a gap among the optical bands can also close, and a mode in it then isn't listed.", "local_modes": [{"r²SCAN_wavenumber_cm⁻¹": 1049, "degeneracy": 1, "lies": "10% above the host's phonon bands", "shares_of_its_kinetic_energy": {"O#1": 0.45, "C#8": 0.21, "C#7": 0.21, "Si#2": 0.03, "Si#3": 0.03}, "moves_for_a_longest_of_1": {"O#1": "0.50 -0.86 0.00", "Si#2": "-0.01 0.20 0.01", "Si#3": "-0.16 0.10 -0.01", "C#7": "0.14 0.76 0.14", "C#8": "-0.74 0.26 -0.15"}, "changes_of_bonds_with_those_moves": {"O#1–Si#2": 1.16, "O#1–Si#3": -1.16}, "direction_of_O#1's_move": "90° from the c axis", "isotopes_in_r²SCAN": [{"change": "¹⁸O in place of ¹⁶O at O#1", "wavenumber_cm⁻¹": 1026, "shift_cm⁻¹": -23.9}], "by_method_cm⁻¹": {"r²SCAN": 1049, "HSE06": 1054, "PBEsol": 1017, "RPBE": 1023}, "methods'_range_as_%_of_their_mean": 3.5}], "modes_above_the_bands_on_the_defect's_other_atoms": [{"r²SCAN_wavenumber_cm⁻¹": 992, "atom_with_the_largest_share": "C (39%), 2.3 Å from the nearest light atom, with Si at 1.81 Å, Si at 1.84 Å, Si at 1.86 Å and Si at 1.93 Å"}], "light_atoms_in_r²SCAN": [{"atom": "O#1", "neighbours_Å": {"Si#2": 1.691, "Si#3": 1.694, "Si#4": 1.931}, "principal_axes": [{"axis": "-0.50 0.87 0.00", "force_constant_eV/Å²": 45.8, "own_wavenumber_cm⁻¹": 882, "quartiles_cm⁻¹": [750, 950, 1050]}, {"axis": "0.86 0.50 -0.13", "force_constant_eV/Å²": 17.3, "own_wavenumber_cm⁻¹": 542, "quartiles_cm⁻¹": [260, 600, 620]}, {"axis": "0.11 0.07 0.99", "force_constant_eV/Å²": 8.91, "own_wavenumber_cm⁻¹": 389, "quartiles_cm⁻¹": [210, 330, 460]}]}], "bonds_by_method_Å": {"mean from O#1 to Si#2 and Si#3": {"r²SCAN": 1.692, "HSE06": 1.688, "PBEsol": 1.705, "RPBE": 1.706}}, "host_crystal": {"primitive_cell_Å": ["3.0779 0.0000 0.0000", "-1.5390 2.6655 0.0000", "0.0000 0.0000 10.0772"], "supercell_matrices": {"96 sites": [[4, 2, 0], [-2, 2, 0], [1, 2, 1]]}}, "run_times": ["r²SCAN relaxation, force constants and local modes, in VASP, in the small cell (97 atoms): 3,202 s on 16 vCPUs (AMD EPYC).", "HSE06 relaxation and displacements, in VASP, in the small cell (97 atoms): 1,434 s on 32 vCPUs (Intel Xeon).", "PBEsol relaxation and displacements, in VASP, in the small cell (97 atoms): 533 s on 16 vCPUs (AMD EPYC).", "RPBE relaxation and displacements, in VASP, in the small cell (97 atoms): 386 s on 16 vCPUs (AMD EPYC).", "r²SCAN single point at another spin, in VASP, in the small cell (97 atoms): 81 s on 16 vCPUs (Intel Xeon)."]}